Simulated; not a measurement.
{"series": "Paramagnetic pairs with Al on a site of Ge in quartz-type GeO₂, at the charge +1", "what_changes": "its partner (a small v is a vacancy)", "about": "These values are gathered from the members' own records, and the series may have further members that aren't given here. A pair of members is compared in the methods that have both. The methods disagree on it if two put it in opposite orders, each by more than any stated margin, and it's otherwise too close to tell if one is within that margin. Signs are counted likewise. A percentage is null where the mean size is within the margin. Agreement between methods doesn't show that they're right.", "quantities": [{"quantity": "the principal hyperfine coupling of ⁷³Ge, for the shell and along the axis where it's largest in HSE06, in MHz", "methods_and_checks": ["These are calculated by DFT in VASP, in HSE06, a dielectric-dependent PBE0, r²SCAN and PBEsol, all at HSE06's static structure, with no spin–orbit coupling. Even in the hybrids, a small isotropic part can be off by tens of per cent or more for that reason, as each record's tests on radicals show. Each cell has one k-point. For the same spin density a coupling goes as 1/S. Against measured couplings, HSE06's median error in size was 7% for nuclei other than transition-metal guests' own, which passed our check, and 39% for those, which missed it: d³ and d⁵ ions were too small, and the d⁷ and d⁸ ions of Co, Ni and Cu too large."], "members": [{"member": "F_O, S = 1/2", "HSE06": 12.4, "DD-PBE0": 12.8, "r²SCAN": 11.8, "PBEsol": 9.86}, {"member": "H_i, S = 1/2", "HSE06": 12.8, "DD-PBE0": 13.3, "r²SCAN": 12.3, "PBEsol": 10.1}, {"member": "N_O, S = 1/2", "HSE06": 11.6, "DD-PBE0": 13.1, "r²SCAN": 12.6, "PBEsol": 9.01}, {"member": "P_Ge, S = 1/2", "HSE06": 13.9, "DD-PBE0": 14.5, "r²SCAN": 13.3, "PBEsol": 11.2}, {"member": "Si_Ge, S = 1", "HSE06": 6.22, "DD-PBE0": 6.1, "r²SCAN": 6.47, "PBEsol": 5.98}], "agreement": {"margin": 1.0, "all methods": {"on_each_member's_sign": {"agree": 5, "disagree": 0}, "on_each_pair's_order": {"agree": 5, "disagree": 0, "too_close_to_tell": 5}}, "DD-PBE0 against HSE06": {"on_each_member's_sign": {"agree": 5, "disagree": 0}, "on_each_pair's_order": {"agree": 7, "disagree": 0, "too_close_to_tell": 3}, "mean_difference": 0.576, "mean_absolute_difference_as_percent_of_the_mean_size": 5.5, "mean_absolute_difference_in_changes_between_members_as_percent_of_their_mean_size": 20.8}, "r²SCAN against HSE06": {"on_each_member's_sign": {"agree": 5, "disagree": 0}, "on_each_pair's_order": {"agree": 5, "disagree": 0, "too_close_to_tell": 5}, "mean_difference": -0.09, "mean_absolute_difference_as_percent_of_the_mean_size": 5.2, "mean_absolute_difference_in_changes_between_members_as_percent_of_their_mean_size": 24.5}, "PBEsol against HSE06": {"on_each_member's_sign": {"agree": 5, "disagree": 0}, "on_each_pair's_order": {"agree": 8, "disagree": 0, "too_close_to_tell": 2}, "mean_difference": -2.15, "mean_absolute_difference_as_percent_of_the_mean_size": 18.9, "mean_absolute_difference_in_changes_between_members_as_percent_of_their_mean_size": 30.7}}}, {"quantity": "the principal hyperfine coupling of ¹⁷O, for the shell and along the axis where it's largest in HSE06, in MHz", "methods_and_checks": ["These are calculated by DFT in VASP, in HSE06, a dielectric-dependent PBE0, r²SCAN and PBEsol, all at HSE06's static structure, with no spin–orbit coupling. Even in the hybrids, a small isotropic part can be off by tens of per cent or more for that reason, as each record's tests on radicals show. Each cell has one k-point. For the same spin density a coupling goes as 1/S. Against measured couplings, HSE06's median error in size was 7% for nuclei other than transition-metal guests' own, which passed our check, and 39% for those, which missed it: d³ and d⁵ ions were too small, and the d⁷ and d⁸ ions of Co, Ni and Cu too large."], "members": [{"member": "F_O, S = 1/2", "HSE06": -295.0, "DD-PBE0": -324.0, "r²SCAN": -281.0, "PBEsol": -173.0}, {"member": "H_i, S = 1/2", "HSE06": -289.0, "DD-PBE0": -321.0, "r²SCAN": -275.0, "PBEsol": -171.0}, {"member": "N_O, S = 1/2", "HSE06": -138.0, "DD-PBE0": -143.0, "r²SCAN": -149.0, "PBEsol": -119.0}, {"member": "P_Ge, S = 1/2", "HSE06": -290.0, "DD-PBE0": -320.0, "r²SCAN": -283.0, "PBEsol": -178.0}, {"member": "Si_Ge, S = 1", "HSE06": -153.0, "DD-PBE0": -164.0, "r²SCAN": -154.0, "PBEsol": -94.2}], "agreement": {"margin": 1.0, "all methods": {"on_each_member's_sign": {"agree": 5, "disagree": 0}, "on_each_pair's_order": {"agree": 7, "disagree": 2, "too_close_to_tell": 1}}, "DD-PBE0 against HSE06": {"on_each_member's_sign": {"agree": 5, "disagree": 0}, "on_each_pair's_order": {"agree": 9, "disagree": 0, "too_close_to_tell": 1}, "mean_difference": -21.4, "mean_absolute_difference_as_percent_of_the_mean_size": 9.2, "mean_absolute_difference_in_changes_between_members_as_percent_of_their_mean_size": 16.2}, "r²SCAN against HSE06": {"on_each_member's_sign": {"agree": 5, "disagree": 0}, "on_each_pair's_order": {"agree": 8, "disagree": 1, "too_close_to_tell": 1}, "mean_difference": 4.6, "mean_absolute_difference_as_percent_of_the_mean_size": 4.0, "mean_absolute_difference_in_changes_between_members_as_percent_of_their_mean_size": 14.4}, "PBEsol against HSE06": {"on_each_member's_sign": {"agree": 5, "disagree": 0}, "on_each_pair's_order": {"agree": 7, "disagree": 2, "too_close_to_tell": 1}, "mean_difference": 86.0, "mean_absolute_difference_as_percent_of_the_mean_size": 36.9, "mean_absolute_difference_in_changes_between_members_as_percent_of_their_mean_size": 58.8}}}]}